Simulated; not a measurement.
{"series": "Paramagnetic Ir as an interstitial, at the charge +2, with S = 1/2", "what_changes": "the host or the site, and with them perhaps the atom that holds the spin", "about": "These values are gathered from the members' own records, and the series may have further members that aren't given here. A pair of members is compared in the methods that have both. The methods disagree on it if two put it in opposite orders, each by more than any stated margin, and it's otherwise too close to tell if one is within that margin. Signs are counted likewise. A percentage is null where the mean size is within the margin. Agreement between methods doesn't show that they're right.", "quantities": [{"quantity": "the isotropic hyperfine coupling of ¹⁹³Ir, in MHz", "methods_and_checks": ["These are calculated by DFT in VASP, in HSE06, a dielectric-dependent PBE0, r²SCAN and PBEsol, all at HSE06's static structure, with no spin–orbit coupling. Even in the hybrids, a small isotropic part can be off by tens of per cent or more for that reason, as each record's tests on radicals show. Each cell has one k-point. For the same spin density a coupling goes as 1/S. Against measured couplings, HSE06's median error in size was 7% for nuclei other than transition-metal guests' own, which passed our check, and 39% for those, which missed it: d³ and d⁵ ions were too small, and the d⁷ and d⁸ ions of Co, Ni and Cu too large."], "members": [{"member": "Ir_i(+2) in 4H-SiC", "note": "its one k-point may be rough; the PAW file's error in its metal's a is large; never the lowest charge. In PBEsol this coupling differs between the one k-point and a mesh by 46% of the larger.", "HSE06": -47.2, "DD-PBE0": -37.4, "PBEsol": -9.47}, {"member": "Ir_i(+2) in monoclinic HfO₂", "note": "the PAW file's error in its metal's a is large", "HSE06": 305.0, "DD-PBE0": 299.0, "PBEsol": 297.0}, {"member": "Ir_i(+2) in wurtzite GaN", "note": "the PAW file's error in its metal's a is large; never the lowest charge", "HSE06": -18.9, "DD-PBE0": -17.0, "PBEsol": 1.1}, {"member": "Ir_i(+2) in zinc-blende GaAs", "note": "its own record has a further note; the PAW file's error in its metal's a is large", "HSE06": -34.0, "DD-PBE0": -23.3, "PBEsol": -9.98}, {"member": "Ir_i(+2) in α-Al₂O₃", "note": "the PAW file's error in its metal's a is large", "HSE06": 31.9, "DD-PBE0": 15.3, "PBEsol": 70.3}, {"member": "Ir_i(+2) in α-quartz SiO₂", "note": "the PAW file's error in its metal's a is large", "HSE06": 192.0, "DD-PBE0": 160.0, "PBEsol": 228.0}, {"member": "Ir_i(+2) in β-Si₃N₄", "note": "the PAW file's error in its metal's a is large", "HSE06": 12.8, "DD-PBE0": 4.23, "PBEsol": 48.0}], "agreement": {"margin": 1.0, "all methods": {"on_each_member's_sign": {"agree": 6, "disagree": 1}, "on_each_pair's_order": {"agree": 20, "disagree": 0, "too_close_to_tell": 1}}, "DD-PBE0 against HSE06": {"on_each_member's_sign": {"agree": 7, "disagree": 0}, "on_each_pair's_order": {"agree": 21, "disagree": 0}, "mean_difference": -5.82, "mean_absolute_difference_as_percent_of_the_mean_size": 13.3, "mean_absolute_difference_in_changes_between_members_as_percent_of_their_mean_size": 12.3}, "PBEsol against HSE06": {"on_each_member's_sign": {"agree": 6, "disagree": 1}, "on_each_pair's_order": {"agree": 20, "disagree": 0, "too_close_to_tell": 1}, "mean_difference": 26.2, "mean_absolute_difference_as_percent_of_the_mean_size": 31.1, "mean_absolute_difference_in_changes_between_members_as_percent_of_their_mean_size": 12.0}}}, {"quantity": "the net spin in the space that is nearer to the guest than to any other atom, in electrons", "methods_and_checks": ["These are calculated by DFT in VASP, in HSE06, a dielectric-dependent PBE0, r²SCAN and PBEsol, all at HSE06's static structure, with no spin–orbit coupling. Even in the hybrids, a small isotropic part can be off by tens of per cent or more for that reason, as each record's tests on radicals show. Each cell has one k-point. For the same spin density a coupling goes as 1/S. Against measured couplings, HSE06's median error in size was 7% for nuclei other than transition-metal guests' own, which passed our check, and 39% for those, which missed it: d³ and d⁵ ions were too small, and the d⁷ and d⁸ ions of Co, Ni and Cu too large."], "members": [{"member": "Ir_i(+2) in 4H-SiC", "note": "its one k-point may be rough; the PAW file's error in its metal's a is large; never the lowest charge", "HSE06": 0.467, "DD-PBE0": 0.439, "r²SCAN": 0.437, "PBEsol": 0.369}, {"member": "Ir_i(+2) in monoclinic HfO₂", "note": "the PAW file's error in its metal's a is large", "HSE06": 0.779, "DD-PBE0": 0.772, "r²SCAN": 0.748, "PBEsol": 0.69}, {"member": "Ir_i(+2) in wurtzite GaN", "note": "the PAW file's error in its metal's a is large; never the lowest charge", "HSE06": 0.518, "DD-PBE0": 0.507, "r²SCAN": 0.491, "PBEsol": 0.456}, {"member": "Ir_i(+2) in zinc-blende GaAs", "note": "its own record has a further note; the PAW file's error in its metal's a is large", "HSE06": 0.482, "DD-PBE0": 0.419, "r²SCAN": 0.448, "PBEsol": 0.366}, {"member": "Ir_i(+2) in α-Al₂O₃", "note": "the PAW file's error in its metal's a is large", "HSE06": 0.664, "DD-PBE0": 0.676, "r²SCAN": 0.649, "PBEsol": 0.612}, {"member": "Ir_i(+2) in α-quartz SiO₂", "note": "the PAW file's error in its metal's a is large", "HSE06": 0.853, "DD-PBE0": 0.874, "r²SCAN": 0.836, "PBEsol": 0.796}, {"member": "Ir_i(+2) in β-Si₃N₄", "note": "the PAW file's error in its metal's a is large", "HSE06": 0.741, "DD-PBE0": 0.741, "r²SCAN": 0.722, "PBEsol": 0.665}], "agreement": {"margin": 0.02, "all methods": {"on_each_member's_sign": {"agree": 7, "disagree": 0}, "on_each_pair's_order": {"agree": 20, "disagree": 0, "too_close_to_tell": 1}}, "DD-PBE0 against HSE06": {"on_each_member's_sign": {"agree": 7, "disagree": 0}, "on_each_pair's_order": {"agree": 20, "disagree": 0, "too_close_to_tell": 1}, "mean_difference": -0.0109, "mean_absolute_difference_as_percent_of_the_mean_size": 3.2, "mean_absolute_difference_in_changes_between_members_as_percent_of_their_mean_size": 17.4}, "r²SCAN against HSE06": {"on_each_member's_sign": {"agree": 7, "disagree": 0}, "on_each_pair's_order": {"agree": 20, "disagree": 0, "too_close_to_tell": 1}, "mean_difference": -0.0247, "mean_absolute_difference_as_percent_of_the_mean_size": 3.8, "mean_absolute_difference_in_changes_between_members_as_percent_of_their_mean_size": 4.9}, "PBEsol against HSE06": {"on_each_member's_sign": {"agree": 7, "disagree": 0}, "on_each_pair's_order": {"agree": 20, "disagree": 0, "too_close_to_tell": 1}, "mean_difference": -0.0786, "mean_absolute_difference_as_percent_of_the_mean_size": 12.2, "mean_absolute_difference_in_changes_between_members_as_percent_of_their_mean_size": 15.2}}}]}